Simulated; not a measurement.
{"subject": "Segregation of Ti to the Σ3 (112)[1-10] symmetric tilt boundary of Al (fcc)", "series": ["Guests at the Σ3 (112)[1-10] symmetric tilt boundary of Al (fcc), in which the guest changes", "Ti at the grain boundaries of Al (fcc), in which the boundary changes", "Ti at the Σ3 (112)[1-10] symmetric tilt boundary of fcc metals, in which the host changes"], "method": "Plane-wave PAW r²SCAN, at a cutoff of 360 eV, with no spin–orbit coupling, zero-point energy or entropy. The periodic cell has 128 sites and one guest for every 0.78 nm² of the boundary, 8.9 Å from its images. Its size is fixed, and its second boundary, whose atoms are held, is 13.4 Å away. The learned potential PET-MAD proposed forms at the boundary from 24 starts. r²SCAN relaxed 7 of those forms, mostly the likeliest to be lowest. The perfect crystal, in a cell of 256 sites, was searched likewise. The starts had the guest both on sites and in holes, and an atom that it replaces goes to the perfect crystal. A guest beside a vacancy wasn't tried, and a large one may lie lower there. Relaxations ran to 0.015 eV/Å, looser than the program's default, on 4 k-points with a Gaussian smearing of 0.25 eV. Each energy is a single point on 26 k-points, at a smearing of 0.15 eV, with a search for lower electronic states, extrapolated to no smearing. In those the program solves a few k-points and interpolates to the rest, which isn't its default, and the search's trials take a coarser mesh. The other cells' meshes are about as dense. The other methods are such single points on r²SCAN's lowest structures, scaled to their own volume of Al: PBEsol (330 eV, lengths × 1.0048) and RPBE (330 eV, lengths × 1.0177). Neighbours are an element's atoms up to 1.25 times as far as its nearest. A segregation energy is a form's energy less that of the guest's lowest form in the perfect crystal, so a negative one means that the boundary binds it. Whether the guest would dissolve or precipitate isn't tested.", "known_errors": "In our tests on 14 cases in metals, twice the area moved the lowest segregation energy by 0.04 eV on average (6% of the mean size, and at most 0.20 eV), and the change in the work of separation by 0.05 eV on average (5% of the mean size, and at most 0.39 eV). Harder searches on other potentials found a form over 0.05 eV lower, in the bulk or at the boundary, in none of 40 random cases, and on the faces in 1 of 40.", "lab_check": "This sort missed its lab check, of segregation energies in metals. Differences between guests' enthalpies in one metal were off by 0.43 eV, or 139% of their measured size. The median of three of our higher-energy boundaries stood for a polycrystal. Ours is the lowest site's energy at 0 K, while a measurement is made hot, and averages over many sites.", "clean_boundary": {"method": "r²SCAN", "crystal": "fcc", "sigma": 3, "disorientation_deg": 60.0, "energy_J_m2": 0.508, "excess_volume_A": 0.34, "work_of_separation_J_m2": 1.65, "roomiest_hole_radius_A": 2.2, "roomiest_hole_radius_in_the_bulk_A": 2.0, "repeat_in_coincidence_cells": 1, "found_by": "A search of 2,424 trials on interatomic potentials, ranked by the learned PET-MAD, varied the grains' slide, the boundary's number of atoms and its repeat, at the crystal's composition. r²SCAN relaxed the lowest candidates, and this is the lowest of those that ended soundly, or the simplest that ties with it."}, "doubts": ["Some of these results are doubtful; see the notes after them."], "in_the_perfect_crystal": [{"form": "in place of Al", "r²SCAN": {"site_without_the_guest": {"neighbours": "12 Al at a mean 2.82 Å", "Voronoi_volume_A3": 15.9}, "guest_to_neighbours_A": {"Al": [2.8, 2.8, 2.8, 2.8, 2.8, 2.8, 2.8, 2.8, 2.8, 2.8, 2.81, 2.81]}, "guest_Voronoi_volume_A3": 15.6, "largest_move_of_the_host_A": 0.03, "guest_Bader_charge_e": 0.91}}], "at_the_boundary": [{"form": "in place of Al, 3.1 Å from the plane", "such_places_per_nm2": 5.12, "r²SCAN": {"site_without_the_guest": {"neighbours": "12 Al at a mean 2.83 Å", "Voronoi_volume_A3": 16.0}, "guest_to_neighbours_A": {"Al": [2.73, 2.78, 2.78, 2.8, 2.8, 2.81, 2.81, 2.82, 2.83, 2.84, 2.85, 2.86]}, "guest_Voronoi_volume_A3": 15.7, "largest_move_of_the_host_A": 0.09, "guest_Bader_charge_e": 0.92, "segregation_energy_eV": -0.19}}, {"form": "in place of Al, 1.1 Å from the plane", "such_places_per_nm2": 5.12, "r²SCAN": {"site_without_the_guest": {"neighbours": "11 Al at a mean 2.84 Å", "Voronoi_volume_A3": 17.3}, "guest_to_neighbours_A": {"Al": [2.8, 2.8, 2.8, 2.81, 2.81, 2.81, 2.85, 2.86, 2.97, 2.97, 2.99, 3.17, 3.18]}, "guest_Voronoi_volume_A3": 16.7, "largest_move_of_the_host_A": 0.36, "guest_Bader_charge_e": 0.97, "segregation_energy_eV": -0.16}}, {"form": "in place of Al, 2.9 Å from the plane", "such_places_per_nm2": 5.12, "r²SCAN": {"site_without_the_guest": {"neighbours": "12 Al at a mean 2.82 Å", "Voronoi_volume_A3": 15.9}, "guest_to_neighbours_A": {"Al": [2.76, 2.76, 2.79, 2.79, 2.79, 2.79, 2.8, 2.81, 2.81, 2.83, 2.84, 2.84]}, "guest_Voronoi_volume_A3": 15.5, "largest_move_of_the_host_A": 0.19, "guest_Bader_charge_e": 0.91, "segregation_energy_eV": -0.07}}, {"form": "in place of Al, 3.7 Å from the plane", "such_places_per_nm2": 5.12, "r²SCAN": {"site_without_the_guest": {"neighbours": "12 Al at a mean 2.84 Å", "Voronoi_volume_A3": 16.2}, "guest_to_neighbours_A": {"Al": [2.77, 2.78, 2.79, 2.8, 2.8, 2.81, 2.81, 2.82, 2.82, 2.82, 2.85, 2.85]}, "guest_Voronoi_volume_A3": 15.7, "largest_move_of_the_host_A": 0.08, "guest_Bader_charge_e": 0.91, "segregation_energy_eV": 0.07}}, {"form": "in place of Al, 1.7 Å from the plane (the tightest site)", "such_places_per_nm2": 5.12, "r²SCAN": {"site_without_the_guest": {"neighbours": "11 Al at a mean 2.77 Å", "Voronoi_volume_A3": 15.6}, "guest_to_neighbours_A": {"Al": [2.71, 2.71, 2.73, 2.73, 2.74, 2.74, 2.75, 2.79, 2.79, 2.79, 2.79]}, "guest_Voronoi_volume_A3": 15.3, "largest_move_of_the_host_A": 0.11, "guest_Bader_charge_e": 0.82, "segregation_energy_eV": 0.11}}, {"form": "in place of Al, 2.2 Å from the plane (the roomiest site)", "such_places_per_nm2": 5.12, "r²SCAN": {"site_without_the_guest": {"neighbours": "11 Al at a mean 2.88 Å", "Voronoi_volume_A3": 17.8}, "guest_to_neighbours_A": {"Al": [2.73, 2.73, 2.81, 2.81, 2.82, 2.83, 2.84, 2.99, 3.01, 3.01, 3.15, 3.18, 3.19]}, "guest_Voronoi_volume_A3": 17.1, "largest_move_of_the_host_A": 0.29, "guest_Bader_charge_e": 0.96, "segregation_energy_eV": 0.2}}], "lowest_form": {"segregation_energy_eV": {"r²SCAN": -0.19, "PBEsol": -0.12, "RPBE": -0.12}, "agreement": "The methods agree on the sign. In r²SCAN, PBEsol and RPBE the boundary binds the guest. They span 0.07 eV, or 37% of the largest."}, "cohesion": {"method": "The cell is parted at the weakest cut that was found for the clean boundary (others may be as weak) by 13 Å of vacuum, with a dipole correction, and relaxed. The change in the work of separation is the guest's energy on the faces less that in its lowest form at the boundary (Rice and Wang's measure), so a positive one strengthens it and a negative one embrittles it. This is ideal brittle parting, with no plasticity, and it matters only as far as the guest gathers there. r²SCAN relaxed 4 of the potential's forms on the faces.", "lab_check": "This sort passed its lab check, of the sign of a guest's effect on cohesion in metals. Most of those measurements are loose, and the size of the change is unchecked.", "with_the_guest_in_its_lowest_form_on_or_just_under_either_face": {"form": "in place of Al, 2.3 Å beneath the outermost plane of a face", "r²SCAN": {"site_without_the_guest": {"neighbours": "12 Al at a mean 2.82 Å", "Voronoi_volume_A3": 15.8}, "guest_to_neighbours_A": {"Al": [2.76, 2.76, 2.77, 2.8, 2.81, 2.81, 2.82, 2.82, 2.82, 2.83, 2.84, 2.88]}, "guest_Voronoi_volume_A3": 15.7, "largest_move_of_the_host_A": 0.24, "guest_Bader_charge_e": 0.91, "change_in_work_function_eV": 0.03, "segregation_energy_eV": 0.21}, "change_in_work_of_separation_eV_per_guest": {"r²SCAN": 0.39, "PBEsol": 0.37, "RPBE": 0.37}, "at_this_coverage": {"r²SCAN": {"J_m2": 0.08, "percent_of_the_clean_work": 4.8}}, "agreement": "The methods agree on the sign. In r²SCAN, PBEsol and RPBE it raises the work of separation of the boundary. They span 0.02 eV, or 5% of the largest."}, "with_the_guest_left_where_that_cut_finds_it": "the same form"}, "structure": {"about": "The lowest form at the boundary, relaxed in r²SCAN, in Å, from the guest outwards. The boundary is normal to z.", "cell": [[5.649, 6.919, 0.0], [-5.649, 6.919, 0.0], [0.0, 0.0, 26.775]], "atoms": "Ti 0.00 0.00 0.00; Al -0.01 2.34 -1.40; Al 1.40 -2.25 -0.82; Al -1.41 -2.25 -0.81; Al 1.41 0.13 -2.41; Al -1.42 0.13 -2.41; Al -2.81 -0.01 0.07; Al 2.81 0.00 0.07; Al 0.00 -2.28 1.66; Al -1.39 2.27 0.97; Al 1.39 2.28 0.97; Al -1.39 -0.01 2.49; Al 1.40 -0.01 2.50; Al 2.84 2.35 -1.39; Al -2.85 2.34 -1.39; Al 2.84 -2.32 1.70; Al -2.84 -2.32 1.71; Al 0.01 2.32 3.41; Al 0.00 -1.52 -4.28; Al 0.00 -4.59 -1.38; Al 4.23 0.14 -2.41; Al -4.24 0.13 -2.40; Al 0.00 4.59 1.71; Al 1.41 3.06 -3.56; Al -1.42 3.07 -3.56; Al 1.42 -4.60 0.97; Al -1.42 -4.60 0.98; Al -4.23 -0.01 2.52; Al 1.41 4.65 -0.80; Al -1.42 4.65 -0.81; Al 4.23 -0.01 2.52; Al -1.40 -2.29 4.16; Al 1.43 -2.29 4.16; Al -2.80 2.31 3.39; Al 0.01 0.01 4.97; Al 2.81 2.30 3.39; Al 2.81 -1.51 -4.20; Al -2.82 -1.51 -4.20; Al -1.41 0.78 -5.13; Al 1.42 0.77 -5.14; Al 1.40 -3.83 -3.57; Al -1.40 -3.84 -3.57; Al 0.01 -4.60 3.37; Al -2.81 0.02 4.98; Al 2.83 0.02 4.98; Al -1.39 4.63 4.20; Al 1.42 4.63 4.20; Al -1.39 2.33 5.83; Al 1.43 2.33 5.83; Al -4.23 0.77 -5.14; Al 4.24 0.77 -5.14; Al 0.00 3.08 -5.97; Al 0.00 5.41 -4.21; Al 0.00 6.91 0.09; Al 0.02 -2.27 6.64; Al -1.41 -1.54 -6.74; Al 1.42 -1.54 -6.74; Al 0.00 -3.85 -5.99; Al -2.83 3.08 -5.98; Al 2.83 3.08 -5.98; Al -1.39 -4.58 5.81; Al -1.39 0.02 7.41; Al 1.44 0.02 7.41; Al 1.43 -4.59 5.82; Al -2.80 -2.28 6.66; Al 2.84 -2.28 6.65; Al 0.01 0.77 -7.57; Al -4.23 -1.54 -6.73; Al 4.24 -1.54 -6.73; Al -2.82 0.77 -7.57; Al 2.83 0.77 -7.58; Al 0.02 4.65 6.67; Al 0.01 -6.89 4.98; Al -4.21 0.03 7.41; Al 4.26 0.03 7.41; Al 0.03 2.33 8.25; Al -2.80 2.33 8.24; Al 2.86 2.33 8.24; Al -1.40 3.07 -8.40; Al 1.42 3.07 -8.40; Al 0.01 -1.53 -9.21; Al -1.40 -3.84 -8.41; Al 1.42 -3.84 -8.41; Al 0.03 -4.59 8.24; Al -1.38 -2.30 9.19; Al 1.44 -2.30 9.19; Al -2.81 -1.54 -9.21; Al 0.01 -6.15 -7.57; Al 2.84 -1.54 -9.21; Al 0.03 0.04 9.82; Al -1.40 0.77 -10.00; Al 1.43 0.77 -10.00; Al -2.79 0.04 9.82; Al 2.85 0.04 9.82; Al -1.38 4.62 9.19; Al 1.44 4.62 9.19; Al 0.01 5.38 -9.20; Al -4.22 0.77 -10.00; Al 4.25 0.77 -10.00; Al 0.02 3.09 -10.85; Al 0.03 2.96 10.97; Al 0.02 -3.83 -10.85; Al -2.80 3.09 -10.85; Al 2.85 3.09 -10.86; Al 0.03 -3.96 10.97; Al -2.79 2.96 10.97; Al 2.85 2.96 10.97; Al -1.38 -1.54 -11.70; Al 1.44 -1.54 -11.70; Al 0.03 -6.88 9.82; Al -1.38 0.77 12.00; Al 1.44 0.77 12.00; Al 0.03 0.77 -12.41; Al -4.21 -1.54 -11.69; Al 4.26 -1.54 -11.69; Al 0.03 -1.56 12.53; Al -2.79 0.78 -12.40; Al -4.21 0.77 12.00; Al 2.86 0.77 -12.41; Al 4.27 0.77 12.00; Al -2.80 -1.56 12.54; Al 2.85 -1.56 12.54; Al 0.03 5.36 12.54; Al -1.38 3.10 -13.31; Al 1.44 3.10 -13.31; Al 0.03 -6.15 -12.41; Al -1.38 -3.82 -13.31; Al 1.44 -3.82 -13.31"}, "notes_on_the_results": {"doubts": ["In our tests transition metals in aluminium still felt their images in cells of this size, so the values may be off by about 0.1 eV, which can be all of a weak binding."]}, "run_times": ["relaxations with the learned potential PET-MAD, which propose the guest's sites, 3 runs (128 to 256 atoms): 149 to 331 s each on 16 vCPUs (AMD EPYC, Intel Xeon).", "r²SCAN relaxation, 19 runs (128 to 257 atoms): 30 to 487 s each on 8 vCPUs (AMD EPYC, AMD EPYC 9755, Intel Xeon).", "r²SCAN single point, with a search for lower electronic states, in the DFT code (256 atoms): 18 s on one H200.", "r²SCAN single point, with a search for lower electronic states, in the DFT code (256 atoms): 140 s on 32 vCPUs (AMD EPYC).", "PBEsol stresses of the perfect crystal, for its lattice, in the DFT code (1 atoms): 4 s on 16 vCPUs (AMD EPYC).", "PBEsol single point, with a search for lower electronic states, in the DFT code, 4 runs (128 to 256 atoms): 14 to 16 s each on one H100.", "RPBE stresses of the perfect crystal, for its lattice, in the DFT code (1 atoms): 4 s on 16 vCPUs (AMD EPYC).", "RPBE single point, with a search for lower electronic states, in the DFT code, 4 runs (128 to 256 atoms): 14 to 21 s each on one H100.", "r²SCAN single point, with a search for lower electronic states, in the DFT code (128 atoms): 221 s on 8 vCPUs (AMD EPYC).", "r²SCAN single point, with a search for lower electronic states, in the DFT code, 6 runs (128 atoms): 17 to 19 s each on one H100.", "PBEsol single point, with a search for lower electronic states, in the DFT code, 2 runs (128 atoms): 94 to 214 s each on 16 vCPUs (AMD EPYC, Intel Xeon).", "RPBE single point, with a search for lower electronic states, in the DFT code, 2 runs (128 atoms): 79 to 94 s each on 16 vCPUs (AMD EPYC, Intel Xeon).", "r²SCAN single point, with a search for lower electronic states, in the DFT code, in which at least one calculation stopped for want of memory (128 atoms): 197 s on 8 vCPUs (AMD EPYC).", "r²SCAN single point, with a search for lower electronic states, in the DFT code, 2 runs (128 atoms): 142 to 254 s each on 16 vCPUs (AMD EPYC, Intel Xeon)."]}